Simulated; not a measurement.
{"reaction": "InCl3 + Al(CH3)3 → In(CH3)Cl2 + Al(CH3)2Cl", "what": "Exchange of ligands in the gas: Cl on In changes places with CH3 on the Al of Al(CH3)3.", "about": "One reaction of two uncharged molecules in the gas. The first is a precursor for atomic layer or chemical vapour deposition, a fragment of one or the product of its earlier exchanges, and the other a co-reactant, etchant, by-product or radical that it may meet. Such reactions run where doses overlap, and are only analogues of those on a surface. The reaction was listed by rule, so the same pair may react faster in another way, and its molecules may never have been made. Each is taken as a monomer, though some, such as BH3 and many of Al's, dimerise. Formulas show which atoms are joined, and no multiple bonds.", "method": {"program": "PySCF 2.15.1, in Gaussian basis sets with density fitting. Elements beyond Kr have scalar-relativistic core potentials, and lighter ones no relativity.", "search": "The learned potential OrbMol-v2 searched each molecule's shapes, conformers and spins. It sought the path from random guesses with the bonds half made, and by drawing the free molecules together, and followed each saddle down on both sides. Isomers of one complex are taken to interconvert freely.", "structures": "The lowest few forms of each molecule and the lowest path's saddles were relaxed in ωB97X-D3(BJ), in def2-TZVP with def2-SVP on C and H. So were that path's intermediates, and the reactants' complex and the deepest one where the potential binds them by over 34 kJ/mol, in one whole spin. That functional also gave the harmonic vibrations (by finite differences), the dipoles, the Mayer bond orders and the Hirshfeld charges, whose free atoms are spherical, spin-restricted Hartree–Fock ones.", "energies": "Single points on those structures in def2-TZVPD, with no counterpoise correction. ωB97M-V is the main method, and each molecule has the spin that is lowest in it. Open shells are unrestricted, and so is a singlet saddle, pair's complex or molecule with a partly filled d shell, where ωB97X-D3(BJ) finds that lower. Those states were tested for stability only in that functional, from which the others start. The d⁰ molecules of Cr, Ru and Os were tested too, unless a doubt says otherwise, but are taken as open shells only where all four functionals prefer that by 8 kJ/mol or more, since exact exchange favours it. Other singlet molecules are restricted and untested. r²SCAN has no exact exchange, and usually puts barriers too low. Spin–orbit coupling is left out, but for the levels of free O, OH and halogen atoms, which are from separate first-order PBE0 runs in our DFT code.", "CCSD(T)": "On restricted Hartree–Fock orbitals with a frozen core, in def2-TZVPP, plus MP2's change on going to def2-QZVPP. It isn't extrapolated to a complete basis. Transition metals' outer s and p shells, and the d shells of Ga to Br and In to I, are correlated in these valence bases with no counterpoise correction, which overbinds their saddles and complexes (by up to 26 kJ/mol, or 39%, in a few tests in MP2).", "thermal_terms": "Ideal gases at 1 bar, of rigid rotors with unscaled harmonic vibrations, each in one conformer. The entropy of modes under about 100 cm⁻¹ is damped by Grimme's formula. All the methods share these terms.", "rates": "Transition-state theory from the free reactants over each saddle, with Eckart's tunnelling. That is in series with their meeting, as hard spheres 5 Å across, and with the products' parting, by detailed balance with such a meeting (or for a single product, with its falling apart at kT/h). They're forward rates, in the limit of high pressure, with any complex in a steady state. An error of 10 kJ/mol changes one eightfold at 300 °C. The shared entropies' error can be tenfold too, and isn't in the spread."}, "known_errors": ["Against measurements on small molecules, ωB97M-V missed three of our five marks. Its reaction enthalpies are off by 7 kJ/mol on average (8%) in 27 cases with no transition metal, which passed, and by 20 (24%) in 14 with one, which missed. Its 16 rates of abstraction are off threefold on average, which passed. Its 12 other rates are off twentyfold, and their changes between like cases by 106%, which missed. The worst are its only two of transition metals: Ti(NMe2)4 with NH3 is ten million times too slow, for no known reason, and Fe(CO)4 with H2, which changes spin, 20,000 times too fast. Its 20 activation energies are off by 7 kJ/mol (42%), which missed. In that order CCSD(T), which lacks that Ti case, is off by 6%, 16%, elevenfold, eightfold and 21%. Four more cases have no calculated rate. Nearly all the rates are of silanes and germanes, and none is of Mo, W, Ru, Rh or Ir, nor of an exchange between centres, a silylation, an addition to an oxo or a transfer of O.", "In 47 random cases with a rate, most of them small, a separate search from other random starts gave one over ten times higher in 1 (2%), by 300,000 times, and over ten times lower in 2.", "DFT refines only the potential's lowest saddle for a stage, unless that fails. "], "molecules": {"InCl3": {"spin": "singlet", "reacting_bonds": ["In–Cl 2.28 Å, order 1.06"], "charges_e": ["In +0.67"], "dipole_D": 0.01, "symmetry_number": 6}, "Al(CH3)3": {"spin": "singlet", "reacting_bonds": ["Al–C 1.96 Å, order 1.05"], "dipole_D": 0.01, "symmetry_number": 6}, "In(CH3)Cl2": {"spin": "singlet", "reacting_bonds": ["In–C 2.11 Å, order 1.08"], "charges_e": ["In +0.64"], "dipole_D": 3.75, "symmetry_number": 2}, "Al(CH3)2Cl": {"spin": "singlet", "reacting_bonds": ["Al–Cl 2.11 Å, order 1.14"], "charges_e": ["Al +0.58"], "dipole_D": 2.18, "symmetry_number": 2}}, "reaction_enthalpy_at_298_K_kJ_mol": {"ωB97M-V": -72.4, "PW6B95-D3(BJ)": -72.3, "PBE0-D3(BJ)": -72.4, "r²SCAN-D4": -73.5, "CCSD(T)": -74.2, "range": "1.9 kJ/mol, 3% of their mean size", "signs": "agree"}, "of_which_zero_point_kJ_mol": 3.3, "reaction_entropy_at_298_K_J_mol_K": 18.6, "ωB97M-V_reaction_free_energy_at_1_bar_kJ_mol": {"100 °C": -79.4, "200 °C": -81.3, "300 °C": -83.2, "400 °C": -85.0}, "paths": [{"whole_spin": "singlet", "tries": 64, "path": "The lowest found. A lower one may exist.", "stages": [{"no_barrier": "On the potential the free reactants can fall together into the products' complex with no barrier. ωB97X-D3(BJ) single points at 24 places on that approach, from +2 to -142 kJ/mol over those molecules in their lowest spins, show none over 4 kJ/mol, though one between two of them wouldn't show, and that functional and basis tend to bind more than ωB97M-V does."}], "lowest_complexes_found": [{"what": "the products' complex", "enthalpy_over_the_free_reactants_at_298_K_kJ_mol": {"ωB97M-V": -197.1, "PW6B95-D3(BJ)": -196.0, "PBE0-D3(BJ)": -197.4, "r²SCAN-D4": -199.7, "range": "3.7 kJ/mol, 2% of their mean size", "signs": "agree"}, "entropy_at_298_K_J_mol_K": -165.0, "parting": ["In–Cl 2.51 Å, order 0.48", "Al–C 4.38 Å, order 0.00"], "forming": ["In–C 2.11 Å, order 1.10", "Al–Cl 2.30 Å, order 0.66"], "other_bonds_between_the_two": ["Cl–Al 2.30 Å, order 0.66"], "charge_on_the_first_reactants_atoms_e": 0.02}, {"what": "the reactants' complex", "enthalpy_over_the_free_reactants_at_298_K_kJ_mol": {"ωB97M-V": -44.3, "PW6B95-D3(BJ)": -40.5, "PBE0-D3(BJ)": -45.9, "r²SCAN-D4": -48.3, "range": "7.8 kJ/mol, 17% of their mean size", "signs": "agree"}, "entropy_at_298_K_J_mol_K": -132.7, "parting": ["In–Cl 2.31 Å, order 1.00", "Al–C 1.99 Å, order 0.91"], "forming": ["In–C 2.54 Å, order 0.40", "Al–Cl 5.35 Å, order 0.00"], "charge_on_the_first_reactants_atoms_e": -0.24}]}], "rates": {"no_saddle": "The methods enter only by the reaction's free energy, so their agreement says nothing of the rate's error.", "°C": [100, 200, 300, 400], "log10_rate_constant_cm3_per_molecule_and_s": {"hard spheres": [-9.5, -9.5, -9.4, -9.4]}, "ωB97M-V_log10_chance_per_collision": [0.0, 0.0, 0.0, 0.0], "ωB97M-V_limited_at_300_°C_by": "the reactants' meeting, so this is only a ceiling, and the need to line up can make the real rate far lower"}, "run_times": ["search over shapes, conformers and spins, with the learned potential OrbMol-v2, 4 runs (4 to 13 atoms): 13 to 28 s each on 4 vCPUs (AMD EPYC).", "ωB97X-D3(BJ) relaxations and vibrations, and single points in four functionals, in PySCF, 2 runs (4 to 7 atoms): 74 s each on 8 vCPUs (AMD EPYC).", "ωB97X-D3(BJ) relaxations and vibrations, and single points in four functionals, in PySCF, 2 runs (10 to 13 atoms): 141 to 320 s each on 4 vCPUs (AMD EPYC).", "search for a reaction's path, with the learned potential OrbMol-v2 (17 atoms): 430 s on 16 vCPUs (AMD EPYC).", "ωB97X-D3(BJ) single points along a path, in PySCF (17 atoms): 401 s on 8 vCPUs (AMD EPYC).", "ωB97X-D3(BJ) relaxation of a complex, its vibrations, and single points in four functionals, in PySCF, 2 runs (17 atoms): 1,658 to 1,850 s each on 8 vCPUs (AMD EPYC, Intel Xeon).", "CCSD(T) in a triple-zeta basis, and MP2 in that and a quadruple-zeta one, in PySCF, 4 runs (4 to 13 atoms): 120 to 398 s each on 8 vCPUs (AMD EPYC)."]}